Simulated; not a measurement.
{"formula": "Zr2MnAu", "space_group": "P4/mmm", "property": "orbital make-up of the electronic states", "method": {"name": "r²SCAN, with Löwdin's projections of the states", "program": "our DFT code", "known_error": "In our tests on 61 crystals, our DFT code and VASP agreed within 0.05 eV on a centre and 1 point on a share nine times in ten, but another choice of orbitals often changes a share by 10 to 60% of itself, and typically moves a centre by 0.1 eV, or by 0.3 for an early metal's d and 0.7 for a metal's p."}, "notes": ["Our DFT code projects the states on free atoms' orbitals, made orthogonal by Löwdin's method, and our own script averages over energy, so counts and shares are approximate.", "A shell's centre is the mean energy of the middle 80% of its filled states, over all its element's atoms, and its marks are the means around their 10% and 90% points. Its count includes its share of the bonds, so a formally empty shell has one too.", "Energies are from the Fermi level, and states are counted down to −12 eV, or −17 for Zr 4d. A shell may have gaps between its marks, so its centre is a mean and needn't be a level. Weight in a distant band can pull a mark far out, and the centre too.", "Densities of states are of both spins, and are converged to about 5%, except beside narrow peaks and in dips. Those at the Fermi level are averaged over about 0.1 eV, so beside a steep edge they take in its tail.", "The rest of the states lies in shells that aren't named, such as most elements' outer s, or in no orbital, as between the atoms. Most metals' empty p shells aren't projected on, so their neighbours' counts and shares take in part of that weight.", "These states are calculated without spin–orbit coupling, which would split Au 5d.", "The remaining notes are on the crystal's structure and ground state.", "r²SCAN can give a metal moments that are too large, or that the real one lacks, and can choose the wrong order."], "caution": "The crystal's structure or ground state is in some doubt; see the notes after the results.", "values": {"filled_shells": {"Zr 4d": {"electrons_per_atom": 3.2, "centre_eV": -1.94, "lower_mark_eV": -5.1, "upper_mark_eV": -0.4}, "Mn 3d": {"electrons_per_atom": 5.6, "centre_eV": -2.76, "lower_mark_eV": -3.6, "upper_mark_eV": -1.1}, "Au 5d": {"electrons_per_atom": 9.6, "centre_eV": -5.26, "lower_mark_eV": -6.1, "upper_mark_eV": -3.7}}, "states_at_the_fermi_level_per_eV_per_atom": 0.62, "mean_states_per_eV_per_atom_in_ranges_from_the_fermi_level": {"−1.5 to 0 eV": 0.82, "−0.3 to 0 eV": 0.66, "0 to 0.3 eV": 0.65, "0 to 1.5 eV": 0.99}, "shares_at_the_fermi_level_percent": {"Zr 4d": 62, "Mn 3d": 10, "Au 5d": 4, "the rest": 25}, "states_at_the_fermi_level_per_eV_per_atom_of_its_element": {"Zr 4d": 0.77, "Mn 3d": 0.24, "Au 5d": 0.087}}, "structure": {"cell": {"a": 3.146, "c": 7.82}, "sites": [["Zr", "2g", 0, 0, 0.2434], ["Mn", "1c", 0.5, 0.5, 0], ["Au", "1d", 0.5, 0.5, 0.5]], "relaxed_in": "r²SCAN", "starting_structure": "a guess, made by putting other elements into a known structure and scaling its cell"}, "ground_state": {"method": "r²SCAN", "program": "our DFT code", "energy_above_hull_meV_per_atom": 63, "magnetic_order": "ferrimagnetic"}, "notes_on_the_results": {"notes": ["Within 1.5 eV of the Fermi level the density of states, per eV and atom and averaged over about 0.1 eV, is highest (1.23) at +1.00 eV. Within 1.5 eV of the Fermi level it is lowest (0.62) at the Fermi level.", "The remaining notes are on the crystal's structure and ground state.", "The crystal's relaxation moved far from the starting structure."]}, "run_times": {"this_property": ["Our DFT code, r²SCAN single point with density of states (4 atoms, 605 k-points, 3,969-point k-mesh for the density of states, spin-polarised): 17 s on 16 vCPUs (AMD EPYC)."]}}